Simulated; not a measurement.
{"formula": "YVSn", "space_group": "P4/nmm", "property": "altermagnetism and spin splitting", "method": {"name": "r²SCAN", "program": "dft", "known_error": "Its classing of a given order agreed with a second analysis for all 137 antiferromagnets in our tests, so it is as sure as the calculated order and structure."}, "notes": ["In the calculated order, spins are opposed in all of the V–V pairs at 2.99 Å and in none at 4.23 Å. The real crystal's pattern can be another.", "The values leave out spin–orbit coupling.", "The remaining notes are on the crystal's structure and ground state.", "r²SCAN can give a metal moments that are too large, or that the real one lacks, and can choose the wrong order.", "r²SCAN's large moments on V made several metals' volumes over 5% too large in our tests."], "values": {"is_altermagnet": false, "largest_spin_moment_within_a_sphere_μB": 2.2}, "structure": {"origin_choice": 2, "cell": {"a": 4.231, "c": 7.834}, "sites": [["Y", "2c", 0.25, 0.25, 0.3424], ["V", "2a", 0.75, 0.25, 0], ["Sn", "2c", 0.25, 0.25, 0.7582]], "relaxed_in": "r²SCAN", "starting_structure": "a guess, made by putting other elements into a known structure and scaling its cell"}, "ground_state": {"method": "r²SCAN", "program": "dft", "energy_above_hull_meV_per_atom": 112, "magnetic_order": "antiferromagnetic"}, "notes_on_the_results": {"notes": ["It isn't an altermagnet, since an inversion takes one spin's atoms to the other's, which makes the two spins' bands the same at every k-point. None of the orders that were searched is one."]}}